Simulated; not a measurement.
{"material": "AuSn", "structure_type": "space group P6_3/mmc", "space_group": "P6_3/mmc (194)", "method": "Plane-wave PAW DFT, on a perfect, fully ordered crystal. r²SCAN, PBEsol and RPBE each relaxed it at 0 K within its space group, and searched its primitive cell for a lower electronic or magnetic state. Each keeps its own lattice. The main method is r²SCAN, whose lattice and moments any further method takes, with no such search. Spin–orbit coupling is left out unless it's named. The values are thermal means at 295 K over the interpolated bands' Fermi surface, of both spins. ρλ is the resistivity times the mean free path if every state has the same path, and at equal specularity and reflection a lower one usually means that walls and grain boundaries cost less. Its mean is that of the mean conductivity. The ballistic conductance is per area of the named plane. Sheets are counted in the double-zone scheme where the space group sticks bands together. These values have no lab check of their own.", "conventional_cell_by_method": {"r²SCAN": {"a_A": 4.3543, "c_A": 5.6061}, "PBEsol": {"a_A": 4.3328, "c_A": 5.552}, "RPBE": {"a_A": 4.4598, "c_A": 5.7232}}, "primitive_cell_in_r²SCAN": {"vectors_A": [[4.3543, 0.0, 0.0], [-2.1772, 3.7709, 0.0], [0.0, 0.0, 5.6061]], "fractional_sites": [["Au", 0.0, 0.0, 0.0], ["Au", 0.0, 0.0, 0.5], ["Sn", 0.3333, 0.6667, 0.25], ["Sn", 0.6667, 0.3333, 0.75]]}, "by_method": {"r²SCAN": {"rho_lambda_1e-16_ohm_m2": {"along a": 10.6, "along c": 12.2, "mean": 11.1}, "ballistic_conductance_1e15_S_m2": {"(0001)": 0.68, "(10-10)": 0.699, "(11-20)": 0.712, "(10-11)": 0.672, "mean over all planes": 0.677}, "area_of_both_spins_per_A2": 27.6, "mean_speed_1e5_m_s": 12.6, "states_per_eV_and_atom": 0.325}, "PBEsol": {"rho_lambda_1e-16_ohm_m2": {"along a": 10.4, "along c": 12.2, "mean": 11.0}, "ballistic_conductance_1e15_S_m2": {"(0001)": 0.682, "(10-10)": 0.709, "(11-20)": 0.722, "(10-11)": 0.681, "mean over all planes": 0.685}, "area_of_both_spins_per_A2": 27.9, "mean_speed_1e5_m_s": 12.1, "states_per_eV_and_atom": 0.335}, "RPBE": {"rho_lambda_1e-16_ohm_m2": {"along a": 10.9, "along c": 13.1, "mean": 11.5}, "ballistic_conductance_1e15_S_m2": {"(0001)": 0.642, "(10-10)": 0.677, "(11-20)": 0.691, "(10-11)": 0.647, "mean over all planes": 0.651}, "area_of_both_spins_per_A2": 26.5, "mean_speed_1e5_m_s": 11.7, "states_per_eV_and_atom": 0.358}, "r²SCAN with spin–orbit coupling": {"rho_lambda_1e-16_ohm_m2": {"along a": 10.8, "along c": 13.2, "mean": 11.5}, "ballistic_conductance_1e15_S_m2": {"(0001)": 0.638, "(10-10)": 0.68, "(11-20)": 0.693, "(10-11)": 0.651, "mean over all planes": 0.653}, "area_of_both_spins_per_A2": 26.6, "mean_speed_1e5_m_s": 12.0, "states_per_eV_and_atom": 0.328}, "LAK": {"rho_lambda_1e-16_ohm_m2": {"along a": 10.8, "along c": 12.1, "mean": 11.2}, "ballistic_conductance_1e15_S_m2": {"(0001)": 0.684, "(10-10)": 0.688, "(11-20)": 0.7, "(10-11)": 0.664, "mean over all planes": 0.67}, "area_of_both_spins_per_A2": 27.3, "mean_speed_1e5_m_s": 12.7, "states_per_eV_and_atom": 0.32}, "TASK": {"rho_lambda_1e-16_ohm_m2": {"along a": 10.6, "along c": 12.3, "mean": 11.1}, "ballistic_conductance_1e15_S_m2": {"(0001)": 0.679, "(10-10)": 0.7, "(11-20)": 0.712, "(10-11)": 0.671, "mean over all planes": 0.676}, "area_of_both_spins_per_A2": 27.6, "mean_speed_1e5_m_s": 13.5, "states_per_eV_and_atom": 0.302}, "HSE06": {"rho_lambda_1e-16_ohm_m2": {"along a": 10.4, "along c": 12.3, "mean": 11.0}, "ballistic_conductance_1e15_S_m2": {"(0001)": 0.68, "(10-10)": 0.708, "(11-20)": 0.722, "(10-11)": 0.68, "mean over all planes": 0.684}, "area_of_both_spins_per_A2": 27.9, "mean_speed_1e5_m_s": 13.8, "states_per_eV_and_atom": 0.299}}, "mean_rho_lambda": {"range_across_methods_as_percent_of_their_mean": 5.1, "over_copper's_in_the_same_functional": {"r²SCAN": 1.69, "PBEsol": 1.68, "RPBE": 1.67, "r²SCAN with spin–orbit coupling": 1.74, "LAK": 1.7, "TASK": 1.69, "HSE06": 1.67}}, "sheets_in_r²SCAN_at_0_K_with_at_least_1_percent_of_the_area": [{"copies": 1, "form": "open", "percent_of_the_area": 63.0, "mean_speed_1e5_m_s": 13.1}, {"copies": 1, "form": "closed, around holes", "percent_of_the_area": 11.0, "mean_speed_1e5_m_s": 12.2}, {"copies": 3, "form": "closed, around electrons", "percent_of_the_area": 26.0, "mean_speed_1e5_m_s": 11.3}], "percent_of_the_projected_states_within_0.1_eV_of_the_Fermi_level_in_r²SCAN": {"Au s": 5, "Au p": 5, "Au d": 14, "Sn s": 13, "Sn p": 62}, "run_times": ["r²SCAN relaxation of the crystal, with a search for lower electronic states, in the DFT code (4 atoms): 46 s on 32 vCPUs (Intel Xeon).", "PBEsol relaxation of the crystal, with a search for lower electronic states, in the DFT code (4 atoms): 51 s on 32 vCPUs (Intel Xeon).", "RPBE relaxation of the crystal, with a search for lower electronic states, in the DFT code (4 atoms): 55 s on 32 vCPUs (Intel Xeon).", "r²SCAN Fermi surface, in the DFT code (4 atoms): 37 s on 16 vCPUs (Intel Xeon 6975P-C).", "PBEsol Fermi surface, in the DFT code (4 atoms): 5 s on 16 vCPUs (AMD EPYC 9R45).", "RPBE Fermi surface, in the DFT code (4 atoms): 18 s on 16 vCPUs (Intel Xeon).", "r²SCAN with spin–orbit coupling Fermi surface, in the DFT code (4 atoms): 66 s on 16 vCPUs (Intel Xeon).", "LAK Fermi surface, in the DFT code (4 atoms): 13 s on 16 vCPUs (Intel Xeon 6975P-C).", "TASK Fermi surface, in the DFT code (4 atoms): 22 s on 16 vCPUs (Intel Xeon).", "HSE06 Fermi surface, in the DFT code (4 atoms): 16 s on 16 vCPUs (AMD EPYC)."]}